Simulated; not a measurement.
{"formula": "FrAl2F7", "space_group": "P2/m", "property": "effective masses", "method": {"name": "r²SCAN without spin–orbit coupling or phonons, as the bare bands' conductivity masses, averaged over each edge's carriers at 300 K", "program": "The DFT code and BoltzTraP2 26.3.1"}, "notes": ["A carrier's mass is the harmonic mean over directions.", "The distance to the next band is the least at one k-point, among the states within 0.1 eV of the edge.", "Spin–orbit coupling on its heavy atoms can change the masses markedly.", "Values are capped at 50 mₑ. A heavier mass is only rough, and the interpolation's noise can make it far too light.", "Coordinates of k are in the reciprocal axes of the conventional cell.", "The remaining notes are on the crystal's structure and ground state.", "Nearly all the compounds of Fr from which the hull is built are copies of like elements' compounds, so a missing competing phase is likelier than usual.", "The gap of a halide in r²SCAN is typically 25 to 35% too narrow, by our tests."], "caution": "Some of these results are doubtful; see the notes after them.", "structure": {"cell": {"a": 5.819, "b": 3.673, "c": 7.378, "beta": 104.68}, "sites": [["Fr", "1a", 0, 0, 0], ["Al", "2n", 0.3149, 0.5, 0.5985], ["F", "1f", 0, 0.5, 0.5], ["F", "2m", 0.312, 0, 0.5867], ["F", "2n", 0.299, 0.5, 0.8267], ["F", "2n", 0.3586, 0.5, 0.3553]], "relaxed_in": "r²SCAN", "starting_structure": "a guess, made by putting other elements into another crystal's structure, with its cell estimated from like compounds, by learned potentials and a fit to DFT's volumes"}, "values": {"electron_mass_mₑ": 0.48, "electron_masses_by_direction_mₑ": {"along b": 0.44, "along [101]": 0.47, "at 13° from [10−1]": 0.53}, "electron_density_of_states_mass_mₑ": 0.47, "effective_density_of_conduction_states_at_300_K_per_cm3": 8.2e+18, "conduction_bottom_at": "Γ", "distance_to_the_next_conduction_band_eV": 1.41, "hole_mass_mₑ": 9.6, "hole_masses_by_direction_mₑ": {"along b": 3.8, "at 7° from [10−1]": 28, "at 21° from [101]": "over 50"}, "hole_density_of_states_mass_mₑ": 10, "effective_density_of_valence_states_at_300_K_per_cm3": 8e+20, "valence_top_at": "zone-boundary point k = (0, 0.5, 0.5)", "distance_to_the_next_valence_band_eV": 0.11}, "ground_state": {"method": "r²SCAN", "program": "dft", "energy_above_hull_meV_per_atom": 39, "magnetic_order": "none"}, "notes_on_the_results": {"notes": ["Holes, whose edge lies at the zone-boundary point k = (0, 0.5, 0.5): 3.78 mₑ along b, 27.9 at 7° from [10−1] and 76 at 21° from [101], with a harmonic mean of 9.57. Their density-of-states mass, with all bands and valleys, is 10.1 mₑ. At the edge's own wavevector, the next band lies 0.39 eV lower. Among the states within 0.1 eV of the edge, that vertical distance falls to about 0.11 eV."], "on_the_method": {"known_error": "We have no test on bands as narrow as its holes', whose masses depend strongly on the functional, and whose real carriers often hop as small polarons, while in our tests the electrons' masses of 12 semiconductors were 8% off HSE06's."}}, "run_times": {"this_property": ["r²SCAN single point with band energies (10 atoms, 60 k-points, bands at 95 k-points): 32 s on 4 vCPUs (Intel Xeon).", "r²SCAN single point with band energies, 4 runs (10 atoms, 60 k-points): from 9 s (bands at 148 k-points) to 17 s (bands at 320 k-points) on 16 vCPUs (Intel Xeon), summing to 48 s.", "BoltzTraP2, band interpolation and Boltzmann transport (10 atoms, 4 bands, 499 irreducible k-points): 6 s on 4 vCPUs (AMD EPYC).", "Together these used 15 vCPU-minutes."]}}